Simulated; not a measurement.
{"formula": "ZnAl4O7", "space_group": "C2/c", "property": "phonon spectrum", "method": {"name": "harmonic phonons by finite displacements in r²SCAN", "program": "The DFT code for the forces and phonopy 4.13 for the interpolation, with our own scripts for the force constants and sums", "known_error": "In our tests of r²SCAN on insulators without moments, the highest optical frequency at Γ, without any longitudinal shift, was typically 1.3% from the measured one (91 crystals) and the entropy at 298 K 1.2% (62), with nine in ten within about 6 and 4%, but one soft polar mode was 30% too low."}, "notes": ["The force constants are from frozen waves at 6 distinct wavevectors, on a superlattice that is at least 10 Å across.", "The LO–TO splitting is from Born charges and ε∞ found by perturbation theory with r²SCAN.", "The optical frequencies at Γ are without the shift of the longitudinal modes.", "The sums over the modes are given whether or not the crystal survives to each temperature, and leave out anharmonicity and thermal expansion.", "An instability between the calculated wavevectors could be missed, as could a weak one to a uniform strain.", "The Debye temperature is that of a Debye spectrum with the same mean frequency, and can lie far from the usual one, which rests on the sound waves.", "The dispersion's lines are in the reciprocal axes of the conventional cell, and run from Γ up to the wave that doubles the primitive cell. A point with * is interpolated, which is least sure for the lowest branches, and can make a real mode imaginary. At ζ = 0 the longitudinal modes have their shift for that direction.", "Wavevectors q are in the reciprocal axes of the conventional cell.", "The remaining notes are on the crystal's structure and ground state.", "The gap in r²SCAN is typically 20 to 30% too narrow, by our tests."], "values": {"has_imaginary_modes": false, "highest_frequency_cm-1": 975, "optical_frequencies_at_gamma_cm-1": [87, 99, 117, 128, 145, 154, 157, 183, 187, 192, 207, 213, 226, 228, 233, 235, 260, 261, 271, 282, 293, 293, 314, 317, 330, 346, 354, 357, 365, 374, 405, 427, 435, 444, 464, 473, 483, 489, 498, 530, 540, 565, 567, 599, 602, 619, 631, 644, 652, 655, 680, 695, 708, 709, 726, 737, 754, 773, 781, 781, 786, 811, 827, 828, 839, 859, 859, 901, 912], "highest_longitudinal_frequency_at_gamma_cm-1": 975, "frequencies_at_zone_boundary_cm-1": {"q = (1, 0, 0)": [55, 78, 89, 93, 117, 132, 148, 149, 160, 168, 168, 185, 188, 195, 217, 220, 229, 233, 241, 254, 261, 276, 281, 288, 299, 310, 330, 334, 362, 363, 364, 371, 379, 401, 406, 432, 437, 458, 462, 463, 491, 495, 535, 571, 574, 574, 599, 613, 626, 641, 644, 665, 668, 677, 682, 699, 706, 734, 740, 772, 778, 784, 784, 798, 806, 825, 845, 856, 867, 867, 910, 946], "q = (1/2, 1/2, 0)": [84, 84, 91, 93, 124, 126, 127, 144, 165, 168, 173, 182, 183, 194, 199, 213, 223, 234, 238, 246, 251, 288, 290, 292, 298, 310, 320, 337, 341, 346, 374, 385, 392, 400, 429, 430, 434, 454, 470, 479, 480, 504, 529, 546, 573, 584, 600, 604, 624, 643, 646, 650, 667, 684, 702, 704, 722, 724, 744, 755, 773, 780, 784, 788, 812, 823, 840, 842, 871, 876, 937, 945], "q = (1/2, 1/2, 1/2)": [89, 90, 119, 128, 128, 135, 144, 155, 156, 173, 180, 196, 197, 222, 222, 237, 246, 250, 256, 268, 270, 278, 282, 293, 303, 312, 316, 332, 339, 347, 368, 376, 405, 409, 418, 424, 438, 444, 468, 476, 498, 506, 509, 522, 548, 550, 576, 626, 634, 644, 658, 662, 674, 676, 698, 699, 713, 713, 751, 754, 797, 797, 803, 807, 824, 834, 844, 846, 877, 882, 893, 910], "q = (1, 0, 1/2)": [100, 100, 124, 124, 133, 133, 141, 141, 165, 165, 190, 190, 195, 195, 221, 221, 232, 232, 262, 262, 278, 278, 291, 291, 309, 309, 336, 336, 347, 347, 359, 359, 426, 426, 430, 430, 445, 445, 469, 469, 494, 494, 506, 506, 546, 546, 604, 604, 629, 629, 658, 658, 665, 665, 696, 696, 735, 735, 759, 759, 789, 789, 807, 807, 835, 835, 855, 855, 869, 869, 896, 896], "q = (0, 0, 1/2)": [118, 118, 128, 128, 148, 148, 157, 157, 168, 168, 188, 188, 212, 212, 214, 214, 240, 240, 252, 252, 282, 282, 288, 288, 306, 306, 330, 330, 347, 347, 351, 351, 391, 391, 434, 434, 446, 446, 478, 478, 495, 495, 531, 531, 547, 547, 594, 594, 635, 635, 658, 658, 675, 675, 713, 713, 721, 721, 746, 746, 791, 791, 804, 804, 829, 829, 858, 858, 874, 874, 896, 896]}, "dispersion_cm-1": {"(ζ, 0, 0)": {"ζ = 0": [0, 0, 0, 99, 117, 128, 144, 145, 157, 164, 183, 188, 192, 207, 213, 228, 233, 233, 235, 260, 261, 271, 293, 293, 311, 317, 324, 330, 346, 355, 357, 365, 374, 405, 427, 435, 444, 465, 473, 483, 489, 498, 530, 540, 565, 599, 602, 604, 619, 635, 644, 652, 669, 680, 695, 708, 709, 737, 754, 773, 781, 781, 786, 792, 811, 827, 828, 859, 859, 900, 912, 918], "ζ = 1/2*": [46, 54, 95, 108, 125, 131, 134, 137, 143, 165, 173, 186, 189, 196, 212, 220, 227, 247, 248, 254, 256, 276, 288, 290, 313, 313, 328, 341, 346, 352, 361, 369, 372, 400, 413, 434, 447, 460, 465, 476, 491, 499, 530, 557, 566, 586, 602, 608, 625, 636, 653, 660, 666, 681, 688, 697, 707, 735, 750, 773, 774, 783, 788, 798, 804, 827, 841, 857, 863, 878, 911, 937], "ζ = 1": [55, 78, 89, 93, 117, 132, 148, 149, 160, 168, 168, 185, 188, 195, 217, 220, 229, 233, 241, 254, 261, 276, 281, 288, 299, 310, 330, 334, 362, 363, 364, 371, 379, 401, 406, 432, 437, 458, 462, 463, 491, 495, 535, 571, 574, 574, 599, 613, 626, 641, 644, 665, 668, 677, 682, 699, 706, 734, 740, 772, 778, 784, 784, 798, 806, 825, 845, 856, 867, 867, 910, 946]}, "(0, ζ, 0)": {"ζ = 0": [0, 0, 0, 87, 99, 117, 145, 145, 154, 157, 183, 187, 192, 212, 213, 226, 228, 233, 235, 260, 261, 271, 282, 293, 298, 314, 319, 330, 346, 354, 357, 371, 374, 408, 427, 439, 444, 464, 473, 483, 489, 498, 540, 545, 565, 567, 599, 605, 619, 631, 644, 655, 669, 680, 708, 709, 726, 728, 737, 754, 773, 781, 781, 786, 812, 827, 828, 839, 859, 901, 912, 975], "ζ = 1/2*": [43, 88, 98, 102, 110, 115, 141, 143, 155, 158, 177, 177, 199, 204, 209, 210, 211, 232, 241, 246, 257, 272, 295, 299, 300, 312, 312, 321, 347, 354, 368, 392, 393, 401, 421, 436, 442, 456, 467, 474, 478, 504, 520, 564, 572, 586, 588, 610, 619, 644, 646, 648, 658, 685, 702, 707, 723, 736, 739, 750, 776, 781, 782, 786, 814, 823, 831, 844, 864, 893, 919, 959], "ζ = 1": [55, 78, 89, 93, 117, 132, 148, 149, 160, 168, 168, 185, 188, 195, 217, 220, 229, 233, 241, 254, 261, 276, 281, 288, 299, 310, 330, 334, 362, 363, 364, 371, 379, 401, 406, 432, 437, 458, 462, 463, 491, 495, 535, 571, 574, 574, 599, 613, 626, 641, 644, 665, 668, 677, 682, 699, 706, 734, 740, 772, 778, 784, 784, 798, 806, 825, 845, 856, 867, 867, 910, 946]}, "(0, 0, ζ)": {"ζ = 0": [0, 0, 0, 99, 117, 128, 145, 154, 157, 178, 183, 192, 194, 207, 213, 228, 233, 235, 252, 260, 261, 278, 284, 293, 293, 317, 321, 330, 346, 357, 357, 365, 374, 405, 427, 435, 444, 465, 473, 486, 489, 498, 530, 540, 565, 599, 602, 610, 619, 644, 648, 652, 680, 689, 695, 708, 709, 728, 737, 754, 773, 781, 786, 811, 827, 827, 828, 859, 859, 882, 912, 934], "ζ = 1/4*": [77, 82, 108, 120, 127, 144, 149, 158, 173, 178, 183, 185, 205, 207, 212, 222, 226, 229, 233, 251, 264, 274, 291, 294, 302, 310, 326, 336, 350, 352, 367, 378, 388, 404, 418, 420, 447, 464, 464, 476, 491, 510, 517, 542, 546, 576, 599, 609, 620, 646, 649, 656, 678, 688, 693, 708, 710, 733, 748, 756, 779, 786, 793, 819, 826, 829, 831, 858, 868, 873, 902, 924], "ζ = 1/2": [118, 118, 128, 128, 148, 148, 157, 157, 168, 168, 188, 188, 212, 212, 214, 214, 240, 240, 252, 252, 282, 282, 288, 288, 306, 306, 330, 330, 347, 347, 351, 351, 391, 391, 434, 434, 446, 446, 478, 478, 495, 495, 531, 531, 547, 547, 594, 594, 635, 635, 658, 658, 675, 675, 713, 713, 721, 721, 746, 746, 791, 791, 804, 804, 829, 829, 858, 858, 874, 874, 896, 896]}}, "density_of_states": {"bin_width_cm-1": 50, "percent_of_modes": [0, 3, 7, 8, 8, 8, 7, 5, 6, 6, 4, 4, 5, 7, 5, 6, 6, 4, 2, 0]}, "mean_frequency_cm-1": 465, "mean_frequency_by_element_cm-1": {"Zn": 182, "Al": 466, "O": 505}, "debye_temperature_of_the_mean_frequency_K": 893, "widest_gap_cm-1": 0, "zero_point_energy_meV_per_atom": 86.5, "vibrational_free_energy_meV_per_atom": {"50 K": 86, "100 K": 86, "200 K": 79, "298 K": 67, "600 K": -1, "1000 K": -145}, "vibrational_entropy_J_per_K_mol_atoms": {"50 K": 0.6, "100 K": 3.0, "200 K": 8.9, "298 K": 14.6, "600 K": 28.3, "1000 K": 40.1}, "isochoric_heat_capacity_J_per_K_mol_atoms": {"50 K": 1.7, "100 K": 5.5, "200 K": 12.1, "298 K": 16.5, "600 K": 22.0, "1000 K": 23.8}, "isochoric_specific_heat_at_298_K_J_per_g_K": 0.693, "mean_on_site_force_constant_N_per_m": {"Zn": 171, "Al": 429, "O": 299}, "rms_displacement_along_one_axis_at_298_K_Å": {"Zn": 0.083, "Al": 0.071, "O": 0.083}, "rms_displacement_along_one_axis_at_0_K_Å": {"Zn": 0.042, "Al": 0.044, "O": 0.055}, "rms_displacement_by_axis_at_298_K_Å": {"Zn": {"a": 0.079, "b": 0.097, "c": 0.073}, "Al": {"a": 0.069, "b": 0.07, "c": 0.071}, "O": {"a": 0.086, "b": 0.082, "c": 0.082}}}, "structure": {"cell": {"a": 12.597, "b": 8.923, "c": 5.134, "beta": 109.3}, "sites": [["Zn", "4e", 0, 0.18, 0.25], ["Al", "8f", 0.1127, 0.4368, 0.6646], ["Al", "8f", 0.1564, 0.087, 0.8236], ["O", "4e", 0, 0.4706, 0.25], ["O", "8f", 0.108, 0.2434, 0.61], ["O", "8f", 0.1091, 0.0705, 0.1068], ["O", "8f", 0.1957, 0.4419, 0.0324]], "relaxed_in": "r²SCAN", "starting_structure": "a guess, made by putting other elements into another crystal's structure, and relaxing or resizing it with learned potentials"}, "ground_state": {"method": "r²SCAN", "program": "dft", "energy_above_hull_meV_per_atom": 88, "magnetic_order": "none"}, "notes_on_the_results": {"notes": ["The zone's boundary is listed only where a wave doubles the cell. The softest mode there has 42% of its kinetic energy on O, 30% on Zn and 28% on Al.", "The spectrum has no gap wider than 6 cm⁻¹."]}, "run_times": {"this_property": ["r²SCAN single point, 168 runs: from 7 s (24 atoms, 64 k-points) to 32 s (48 atoms, 32 k-points) on 16 vCPUs (AMD EPYC), summing to 54 min.", "r²SCAN DFPT permittivity and Born charges with their ground state (24 atoms, 36 k-points, further k-points of its own for the field's response): 15 s on 16 vCPUs (AMD EPYC).", "phonopy, phonon spectrum and thermal properties from given force constants (24 atoms): 11 s on 4 vCPUs (AMD EPYC).", "phonopy, phonon density of states from given force constants (24 atoms): 6 s on 4 vCPUs (AMD EPYC).", "phonopy, phonon dispersion from given force constants (24 atoms): 3 s on 4 vCPUs (AMD EPYC).", "Together these used 14 vCPU-hours."]}}